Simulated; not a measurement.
{"formula": "La2SnTe5", "space_group": "Pbam", "property": "Bader charges", "method": {"name": "r²SCAN+rVV10, with Bader's analysis of the density", "program": "our DFT code", "known_error": "In our tests on over 100 crystals, our DFT code's and VASP's mean charges of an element differed by 0.01 e in the median, and by about 0.3 e at most, in perchlorates, where our DFT code's match a calculation with all the electrons."}, "notes": ["Sites are numbered by element in the order of the structure's list, and are given only where an element's atoms differ by 0.05 e or more.", "A Bader charge is not an oxidation state: in a salt it's usually smaller, and in an alloy it also counts how the atoms share the space.", "Our own script averages the atoms' charges, and gives any maximum of the density on a bond between two like atoms of a non-metal or metalloid to those atoms.", "Electrons between the atoms, as in an electride, count as an atom's unless the density has a maximum there.", "The values leave out spin–orbit coupling."], "values": {"mean_charges_e": {"La": 1.72, "Sn": 0.81, "Te": -0.85}, "charges_of_unlike_sites_e": {"Te1": -0.84, "Te2": -0.69, "Te3": -1.0}, "mean_basin_volumes_Å3": {"La": 22.9, "Sn": 21.7, "Te": 36.9}}, "structure": {"cell": {"a": 8.657, "b": 12.814, "c": 4.543}, "sites": [["La", "4g", 0.0763, 0.3277, 0], ["Sn", "2b", 0, 0, 0.5], ["Te", "2d", 0, 0.5, 0.5], ["Te", "4g", 0.2035, 0.0644, 0], ["Te", "4h", 0.146, 0.7909, 0.5]], "relaxed_in": "r²SCAN+rVV10", "starting_structure": "a guess, made by putting other elements into another crystal's structure, and relaxing or resizing it with learned potentials"}, "ground_state": {"method": "r²SCAN+rVV10", "program": "our DFT code", "energy_above_hull_meV_per_atom": 43, "magnetic_order": "none"}, "run_times": {"this_property": ["Our DFT code, r²SCAN+rVV10 single point with Bader charges (16 atoms, 180 k-points): 33 s on 16 vCPUs (AMD EPYC)."]}}